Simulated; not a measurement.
{"title": "Ar dissolved in ordered TiAlN₂, between its sites and at its vacancies", "series": ["Ar in conducting nitrides, at vacancies", "Ar in conducting nitrides, between the sites", "Light impurities in ordered TiAlN₂, at Al vacancies", "Light impurities in ordered TiAlN₂, at N vacancies", "Light impurities in ordered TiAlN₂, at Ti vacancies", "Light impurities in ordered TiAlN₂, between the sites"], "method": "Plane-wave PAW DFT in VASP 6.6.1, in a neutral periodic cell of the ideal crystal, of fixed size, with no spin–orbit coupling. The supercells have no spin, though PBEsol tested the guest's main structures for a moment. The learned potentials PET-OMat-S 1.0 and PET-MAD-S 1.6 proposed structures and shaped the optimiser's steps, and give none of the values. r²SCAN relaxed them with quicker settings: a coarse 2×2×2 k-mesh, a smearing of 0.2 eV, a cutoff of 400 eV, and softer PAW datasets, some with fewer semicore shells. Those also gave the guest's force constants, by central differences with the host held still. Its final energies are single points at 500 eV, with the recommended or harder datasets, on a 5×5×5 mesh in the coarse mesh's density (Harris's energy), extrapolated from a smearing of 0.1 eV to none. For those each structure was given any symmetry that it had within 0.1 Å, and stretched to those datasets' lattice, which was relaxed at 800 eV. r²SCAN+rVV10, PBEsol and RPBE gave single points at those structures on the coarse mesh, stretched to each one's own lattice (for r²SCAN+rVV10 only to first order, by the pressure), and take r²SCAN's correction for the mesh and its force constants. Each relaxed its own gases and elements.", "search": "Each potential relaxed the guest from starts all over the crystal and within 2.8 Å of each vacancy, and shook the lowest forms. Forms with a neighbour of another element in the vacancy, and the guest at that neighbour's site, were also sought. r²SCAN screened the unlike low ones by single points, and relaxed the likeliest. A lower form can be missed, and the guest meets no other defect or guest. Twenty random cases were searched again, harder and from another seed but with the same potentials. They gave no lower interstitial, and one trap that was 0.04 eV lower. ", "definitions": "A solution energy is that of putting one guest atom in the crystal, in the lowest form found, and is positive where that costs energy. It's static unless it has the zero-point energies, of the guest and the gas alone. At a vacancy the guest may take the empty site or lie beside it, and the removed atom joins its own pure element (face-centred cubic Al; N₂ gas; hexagonal close-packed Ti), so those energies are lower in a crystal that is poor in that element, and the sites are not for one equilibrium. A binding energy is that gained when an interstitial guest meets a vacancy that is already there. A solubility is the guests per host atom in equilibrium with 1 bar of each named gas, for an ideal gas and guests that don't meet. Above about −2 it only says how far the guest's activity must fall for the solution to be dilute, and any compound that the guest forms with the host would cap it. Values at a temperature count the guest's own harmonic vibrations and its equivalent places, but not the host's vibrations, expansion, melting or changes of phase, which can be worth a decade or two. A relaxation volume is the defect's swelling of the crystal at a fixed shape: the rise in the cell's pressure times its volume, over the bulk modulus for an even scaling of the perfect crystal. A free crystal's can differ much where the crystal is anisotropic or its atoms shift under pressure, and a small one even in sign. The strain energy is roughly what the even swelling would release, and hasn't been taken off.", "known_errors": "We found no sound measurement for this sort of guest and host, so these values are unchecked. In tests, a still finer mesh moved solution and binding energies by up to 0.07 eV (6%) in eight cases, harder datasets at 600 eV by up to 0.04 eV (1%) in six, and a self-consistent density moved five solution energies by up to 0.03 eV (1%). Seventeen metals' vacancies were within 3% of a second program's. The fine mesh's own correction can be 0.6 eV (20 to 60%), so the other methods, which borrow it, aren't wholly independent. The cell's size wasn't tested. Relaxation volumes come from the coarse mesh, and were up to 12% off for five interstitials, and probably about 20% for copper's vacancy, though one doubtful test gave 50%.", "doubts": ["Some of these results are doubtful; see the notes after them."], "host": {"name": "ordered TiAlN₂", "structure": "rock salt with its two metals in the γ-LiFeO₂ order, as a model of the random alloy", "space_group": "I4_1/amd (141)", "r²SCAN lattice constants, Å": [4.155, 4.155, 8.318], "r²SCAN bulk modulus, under a uniform stretch with no relaxation, GPa": 278, "supercell": "128 sites, about 12 Å or more from their images", "formation energy, eV per atom": {"r²SCAN": -1.56, "r²SCAN+rVV10": -1.63, "PBEsol": -1.52, "RPBE": -1.14}, "r²SCAN mean Bader charges, e": {"Ti": 1.82, "Al": 2.46, "N": -2.14}}, "forms": {"as an interstitial": {"solution energy, eV": {"from Ar gas": {"static": {"r²SCAN": 14.26, "r²SCAN+rVV10": 14.15, "PBEsol": 13.25, "RPBE": 13.64}, "with zero-point energies": {"r²SCAN": 14.31, "r²SCAN+rVV10": 14.2, "PBEsol": 13.31, "RPBE": 13.7}}}, "agreement": "r²SCAN, r²SCAN+rVV10, PBEsol and RPBE put the static solution energy from Ar gas from 13.25 to 14.26 eV, a spread of 7% of r²SCAN's value.", "log₁₀ of the solubility in this form": {"under Ar": {"100 °C": {"r²SCAN": -200.1, "r²SCAN+rVV10": -198.6, "PBEsol": -186.5, "RPBE": -191.8}, "400 °C": {"r²SCAN": -114.1, "r²SCAN+rVV10": -113.3, "PBEsol": -106.6, "RPBE": -109.5}, "800 °C": {"r²SCAN": -74.2, "r²SCAN+rVV10": -73.7, "PBEsol": -69.5, "RPBE": -71.3}}}, "r²SCAN's lowest form": {"form": "The guest is on a site of N, 0.29 Å from its centre. Site with no atom of its own within 0.7 Å: N (3.1 Å from the guest). An atom of N (2.3 Å from the guest) lies off the sites, or shares one. An atom of N (3.7 Å from the guest) lies off the sites, or shares one.", "guest's nearest atoms' distances, Å": {"Al": [2.25, 2.45, 2.58], "N": [2.29, 2.66, 2.77, 2.79, 2.79], "Ti": [2.3, 2.35, 2.35]}, "guest's Bader charge, e": -0.29, "guest's Bader volume, Å³": 13.3, "quanta of the guest's vibrations, meV": [33, 40, 43], "relaxation volume, Å³": 23.2, "strain energy of the fixed cell, eV": 0.41, "atoms around the guest (x y z from it, Å)": "Al 0.00 2.25 -0.10; N 0.00 -1.69 -1.55; Ti 0.00 -0.18 2.29; Ti -2.33 -0.21 -0.11; Ti 2.33 -0.21 -0.11; Al 0.00 -0.03 -2.45; Al 0.00 -2.58 0.08; N 0.00 1.90 1.87; N 0.00 1.87 -2.04; N 2.06 1.88 -0.01; N -2.06 1.88 -0.01; N -2.06 -0.20 2.08; N 2.06 -0.20 2.08; N 0.00 -2.27 1.92; N -2.11 -2.28 0.03; N 2.11 -2.28 0.03; N 2.10 -0.16 -2.30; N -2.10 -0.16 -2.30; Al -2.08 1.88 1.96; Al 2.08 1.88 1.96"}}, "at the Al vacancy": {"lone vacancy's formation energy, eV": {"r²SCAN": 0.95, "r²SCAN+rVV10": 1.09, "PBEsol": 1.53, "RPBE": 0.77}, "solution energy, with the making of the vacancy, eV": {"from Ar gas": {"static": {"r²SCAN": 9.81, "r²SCAN+rVV10": 9.72, "PBEsol": 9.79, "RPBE": 9.58}, "with zero-point energies": {"r²SCAN": 9.87, "r²SCAN+rVV10": 9.78, "PBEsol": 9.85, "RPBE": 9.64}}}, "binding energy, eV": {"static": {"r²SCAN": 5.4, "r²SCAN+rVV10": 5.52, "PBEsol": 4.99, "RPBE": 4.84}, "with zero-point energies": {"r²SCAN": 5.4, "r²SCAN+rVV10": 5.51, "PBEsol": 4.98, "RPBE": 4.83}}, "agreement": "r²SCAN, r²SCAN+rVV10, PBEsol and RPBE put the static binding energy from 4.84 to 5.52 eV, a spread of 13% of r²SCAN's value.", "log₁₀ of the vacancies per host atom that would trap half of the guests": {"100 °C": {"r²SCAN": -72.8, "r²SCAN+rVV10": -74.4, "PBEsol": -67.3, "RPBE": -65.2}, "400 °C": {"r²SCAN": -40.3, "r²SCAN+rVV10": -41.2, "PBEsol": -37.3, "RPBE": -36.1}, "800 °C": {"r²SCAN": -25.3, "r²SCAN+rVV10": -25.8, "PBEsol": -23.3, "RPBE": -22.6}}, "the lone vacancy, in r²SCAN": "Its lowest form found isn't the plain one. Site with no atom of its own within 0.7 Å: Ti (2.9 Å from the emptied site). An atom of Ti (0.0 Å from the emptied site) stands on a site of Al.", "in r²SCAN": {"form": "The guest is on a site of Ti, 0.19 Å from its centre. An atom of Ti (2.8 Å from the guest) stands on a site of Al.", "guest's nearest atoms' distances, Å": {"N": [2.33, 2.33, 2.35, 2.35, 2.35, 2.52], "Ti": [2.76, 2.76, 2.8], "Al": [2.84, 2.89, 2.89, 2.91, 2.91]}, "guest's Bader charge, e": -0.13, "guest's Bader volume, Å³": 13.0, "quanta of the guest's vibrations, meV": [37, 40, 44], "relaxation volume, Å³": 15.1, "strain energy of the fixed cell, eV": 0.17, "atoms around the guest (x y z from it, Å)": "N 2.31 0.00 0.23; N -0.12 0.00 -2.32; N -2.34 0.00 0.14; N -0.02 -2.33 0.32; N -0.02 2.33 0.32; N -0.02 0.00 2.52; Ti 0.00 -1.98 -1.92; Ti 0.00 1.98 -1.92; Ti 2.04 0.00 -1.92; Al -2.12 0.00 -1.89; Al 2.02 2.06 0.22; Al 2.02 -2.06 0.22; Al -2.06 -2.04 0.20; Al -2.06 2.04 0.20; Al -0.02 2.05 2.25; Al -0.02 -2.05 2.25; Ti 2.05 0.00 2.31; Ti -2.08 0.00 2.28; N -2.11 2.06 -1.79; N -2.11 -2.06 -1.79; N 2.05 -2.15 -1.76; N 2.05 2.15 -1.76"}}, "at the N vacancy": {"lone vacancy's formation energy, eV": {"r²SCAN": 4.16, "r²SCAN+rVV10": 4.33, "PBEsol": 3.82, "RPBE": 3.12}, "solution energy, with the making of the vacancy, eV": {"from Ar gas": {"static": {"r²SCAN": 12.39, "r²SCAN+rVV10": 12.39, "PBEsol": 11.46, "RPBE": 11.45}, "with zero-point energies": {"r²SCAN": 12.45, "r²SCAN+rVV10": 12.44, "PBEsol": 11.51, "RPBE": 11.5}}}, "binding energy, eV": {"static": {"r²SCAN": 6.02, "r²SCAN+rVV10": 6.09, "PBEsol": 5.61, "RPBE": 5.31}, "with zero-point energies": {"r²SCAN": 6.03, "r²SCAN+rVV10": 6.09, "PBEsol": 5.62, "RPBE": 5.31}}, "agreement": "r²SCAN, r²SCAN+rVV10, PBEsol and RPBE put the static binding energy from 5.31 to 6.09 eV, a spread of 13% of r²SCAN's value.", "log₁₀ of the vacancies per host atom that would trap half of the guests": {"100 °C": {"r²SCAN": -81.4, "r²SCAN+rVV10": -82.4, "PBEsol": -75.9, "RPBE": -71.8}, "400 °C": {"r²SCAN": -45.2, "r²SCAN+rVV10": -45.7, "PBEsol": -42.1, "RPBE": -39.9}, "800 °C": {"r²SCAN": -28.4, "r²SCAN+rVV10": -28.7, "PBEsol": -26.5, "RPBE": -25.0}}, "in r²SCAN": {"form": "The guest is on a site of N, 0.04 Å from its centre.", "guest's nearest atoms' distances, Å": {"Al": [2.32, 2.42, 2.42], "Ti": [2.33, 2.33, 2.41], "N": [2.76, 2.76, 2.89, 2.89, 2.92, 2.92, 2.92, 2.92, 2.93, 2.93]}, "guest's Bader charge, e": -0.35, "guest's Bader volume, Å³": 14.0, "quanta of the guest's vibrations, meV": [29, 35, 42], "relaxation volume, Å³": 14.3, "strain energy of the fixed cell, eV": 0.15, "atoms around the guest (x y z from it, Å)": "Al 0.00 0.00 2.32; Ti -2.33 0.00 -0.10; Ti 2.33 0.00 -0.10; Ti 0.00 0.00 -2.41; Al 0.00 2.41 -0.08; Al 0.00 -2.41 -0.08; N 0.00 2.03 1.86; N 0.00 -2.03 1.86; N 0.00 -2.07 -2.02; N 0.00 2.07 -2.02; N 2.06 2.07 -0.17; N -2.06 -2.07 -0.17; N 2.06 -2.07 -0.17; N -2.06 2.07 -0.17; N -2.03 0.00 2.11; N 2.03 0.00 2.11; N 2.07 0.00 -2.26; N -2.07 0.00 -2.26"}}, "at the Ti vacancy": {"lone vacancy's formation energy, eV": {"r²SCAN": 2.19, "r²SCAN+rVV10": 2.36, "PBEsol": 2.95, "RPBE": 2.07}, "solution energy, with the making of the vacancy, eV": {"from Ar gas": {"static": {"r²SCAN": 11.01, "r²SCAN+rVV10": 10.93, "PBEsol": 11.17, "RPBE": 10.88}, "with zero-point energies": {"r²SCAN": 11.07, "r²SCAN+rVV10": 10.99, "PBEsol": 11.23, "RPBE": 10.94}}}, "binding energy, eV": {"static": {"r²SCAN": 5.44, "r²SCAN+rVV10": 5.57, "PBEsol": 5.04, "RPBE": 4.83}, "with zero-point energies": {"r²SCAN": 5.44, "r²SCAN+rVV10": 5.57, "PBEsol": 5.04, "RPBE": 4.83}}, "agreement": "r²SCAN, r²SCAN+rVV10, PBEsol and RPBE put the static binding energy from 4.83 to 5.57 eV, a spread of 14% of r²SCAN's value.", "log₁₀ of the vacancies per host atom that would trap half of the guests": {"100 °C": {"r²SCAN": -73.4, "r²SCAN+rVV10": -75.2, "PBEsol": -68.0, "RPBE": -65.2}, "400 °C": {"r²SCAN": -40.7, "r²SCAN+rVV10": -41.6, "PBEsol": -37.7, "RPBE": -36.1}, "800 °C": {"r²SCAN": -25.5, "r²SCAN+rVV10": -26.1, "PBEsol": -23.6, "RPBE": -22.6}}, "the lone vacancy, in r²SCAN": "Its lowest form found isn't the plain one. Site with no atom of its own within 0.7 Å: Al (2.9 Å from the emptied site). An atom of Al (0.1 Å from the emptied site) stands on a site of Ti.", "in r²SCAN": {"form": "The guest is on a site of Al, 0.12 Å from its centre. An atom of Al (3.0 Å from the guest) stands on a site of Ti.", "guest's nearest atoms' distances, Å": {"N": [2.33, 2.35, 2.36, 2.4, 2.4, 2.44], "Ti": [2.68, 2.8, 2.8, 2.92, 2.92, 3.0, 3.0], "Al": [2.88, 2.9, 2.9, 2.96, 3.0]}, "guest's Bader charge, e": -0.16, "guest's Bader volume, Å³": 13.0, "quanta of the guest's vibrations, meV": [38, 39, 43], "relaxation volume, Å³": 11.1, "strain energy of the fixed cell, eV": 0.09, "atoms around the guest (x y z from it, Å)": "N 0.20 0.00 -2.32; N -2.35 0.00 0.18; N 0.11 0.00 2.35; N 0.13 -2.39 -0.06; N 0.13 2.39 -0.06; N 2.44 0.00 0.08; Ti -1.89 0.00 -1.90; Ti -1.92 -2.03 0.05; Ti -1.92 2.03 0.05; Al -1.96 0.00 2.12; Al 0.15 -2.05 -2.04; Al 0.15 2.05 -2.04; Ti 0.11 2.06 2.06; Ti 0.11 -2.06 2.06; Al 2.17 0.00 -2.01; Ti 2.15 2.09 0.07; Ti 2.15 -2.09 0.07; Al 2.16 0.00 2.09"}}}, "notes_on_the_results": {"doubts": ["The fixed cell holds 0.41 eV of strain with the lowest interstitial, and in a larger one its energy would probably be lower by half of that or more."]}, "run_times": ["a perfect crystal, relaxed in r²SCAN in VASP, 4 runs (1 to 8 atoms): 50 to 2,509 s each on 32 vCPUs (AMD EPYC).", "a perfect crystal, relaxed in PBEsol in VASP, 3 runs (1 to 8 atoms): 27 to 818 s each on 32 vCPUs (AMD EPYC).", "a perfect crystal, relaxed in RPBE in VASP, 3 runs (1 to 8 atoms): 27 to 925 s each on 32 vCPUs (AMD EPYC).", "a perfect crystal, relaxed in r²SCAN+rVV10 in VASP, 3 runs (1 to 8 atoms): 52 to 1,733 s each on 32 vCPUs (AMD EPYC).", "a reference gas, relaxed in r²SCAN in VASP, with its vibrations, 2 runs (1 to 2 atoms): 55 to 351 s each on 16 vCPUs (AMD EPYC).", "a reference gas, relaxed in PBEsol in VASP, with its vibrations, 2 runs (1 to 2 atoms): 25 to 131 s each on 16 vCPUs (AMD EPYC, Intel Xeon).", "a reference gas, relaxed in RPBE in VASP, with its vibrations, 2 runs (1 to 2 atoms): 31 to 185 s each on 16 vCPUs (AMD EPYC).", "a reference gas, relaxed in r²SCAN+rVV10 in VASP, with its vibrations, 2 runs (1 to 2 atoms): 80 to 1,448 s each on 16 vCPUs (AMD EPYC, Intel Xeon).", "single points in r²SCAN and r²SCAN+rVV10 in VASP, with Bader charges by critic2, and r²SCAN's levels on the fine mesh, 13 runs (127 to 129 atoms): 3,148 to 10,557 s each on 32 vCPUs (AMD EPYC, Intel Xeon).", "a PBEsol single point in VASP, on the coarse mesh, 13 runs (127 to 129 atoms): 578 to 1,342 s each on 16 vCPUs (AMD EPYC, Intel Xeon).", "a RPBE single point in VASP, on the coarse mesh, 13 runs (127 to 129 atoms): 612 to 1,480 s each on 16 vCPUs (AMD EPYC, Intel Xeon).", "a search for forms and paths with the learned potential PET-OMat-S 1.0, which only proposes structures (129 atoms): 1,769 s on 8 vCPUs (AMD EPYC).", "a search for forms and paths with the learned potential PET-MAD-S 1.6, which only proposes structures (129 atoms): 2,378 s on 8 vCPUs (AMD EPYC).", "the choice of the next runs, with any further paths from the learned potential PET-OMat-S 1.0, 9 runs: 2 to 231 s each on 4 vCPUs (AMD EPYC, Intel Xeon).", "a r²SCAN single point in VASP, to screen a proposed structure, 74 runs (127 to 129 atoms): 314 to 1,498 s each on 16 vCPUs (AMD EPYC, Intel Xeon).", "a r²SCAN relaxation in VASP, with the guest's force constants, 8 runs (128 to 129 atoms): 1,738 to 2,918 s each on 32 vCPUs (AMD EPYC, Intel Xeon).", "a r²SCAN search for a saddle in VASP, with the guest's force constants and a descent to its ends, 6 runs (129 atoms): 3,038 to 7,124 s each on 32 vCPUs (AMD EPYC, Intel Xeon).", "PBEsol single points in VASP, with and without spin, 5 runs (128 to 129 atoms): 1,536 to 2,368 s each on 16 vCPUs (AMD EPYC, Intel Xeon).", "a search for single sites' forms with the learned potential PET-MAD-S 1.6, which only proposes structures, 3 runs (127 atoms): 409 to 637 s each on 4 vCPUs (AMD EPYC, Intel Xeon).", "a search for single sites' forms with the learned potential PET-OMat-S 1.0, which only proposes structures, 6 runs (127 atoms): 45 to 421 s each on 4 vCPUs (AMD EPYC, Intel Xeon).", "a r²SCAN relaxation in VASP, 4 runs (127 atoms): 893 to 1,610 s each on 32 vCPUs (AMD EPYC, Intel Xeon).", "a search for the guest's forms at a vacancy with the learned potential PET-OMat-S 1.0, which only proposes structures, 6 runs (128 atoms): 124 to 439 s each on 8 vCPUs (AMD EPYC).", "a search for the guest's forms at a vacancy with the learned potential PET-MAD-S 1.6, which only proposes structures, 3 runs (128 atoms): 163 to 349 s each on 8 vCPUs (AMD EPYC)."]}